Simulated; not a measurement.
{"property": "local vibrational modes of a defect", "host": "zinc-blende ZnS", "formula": "ZnS", "defect": "P on a site of S", "symbol": "P_S", "charge": "0", "space_group_of_the_host": "F-43m", "series": ["Local modes of an atom on a site of S in zinc-blende ZnS", "Local modes of P_S in zinc-blende ZnS, by charge", "Local modes of P_S(0) across hosts"], "method": "Every value is calculated by DFT, and not measured, in the plane-wave PAW program VASP 6.6.1, and is in the meta-GGA r²SCAN unless it's under another method's name. The cell has 64 sites, on the lattice of r²SCAN in our DFT code, with a shifted 2×2×2 k-mesh, a cutoff of 500 eV and the PAW files P_GW, S_GW and Zn_GW. Each run began with a rough one in PBEsol. The form and spin that it starts from were the lowest at this charge in HSE06, in a search of many sites, shapes and spins in our DFT code, in which this charge is stable for some Fermi levels. That leaves out states whose carrier spreads into the host's bands. Such a search misses a lower form in about 4% of cases. r²SCAN relaxed that start, and moved the light atom (P#1) by ±0.02 Å along three axes. The other force constants began as the perfect supercell's in r²SCAN, with guessed springs for new bonds. Those that a local mode needs were then calculated, by further moves along it, until at least 95% of it lay along calculated moves. That analysis is by our own code. To compare methods, the GGAs PBEsol and RPBE were each set to relax the defect in that cell, and to move it there along the highest of those modes, up to three (only the highest of a degenerate set), allowing for a small change in their shape. All keep that one lattice. Each method's own would change its values. There is no dispersion term, spin–orbit coupling, temperature or zero-point expansion of the lattice.", "lab_check": "For modes of heavier atoms, r²SCAN passed a check against 45 measured lines in semiconductors, with none in an oxide. It found no mode for one. Its harmonic values of the rest were 2.0% off on average and 9% at worst, and its changes between defects in one host were 8% off, with the right sign in 269 of the 270 that were over 3%. HSE06 was about 2% off, and PBEsol and RPBE 3 to 4% too low. Over both H and heavier atoms, 45 isotope shifts were 4.6% off. Most of the measured lines were read in abstracts, reviews and tables, and no mode in a gap of the host's bands was among them.", "known_error": "No larger cell was tried in this host. In silicon, a cell of this size with this k-mesh mostly gave wavenumbers up to 3% lower than one of 216 sites, and another structure for H beside Pt or Ag. Harder PAW files at 950 eV changed 115 defects' modes by 0.5% on average and 7% at most. Moving every atom changed three defects' by at most 0.2%. A mode near a band's edge can count as local in one cell and not in another, and one can be missed if it's weakly localised, above all in a gap, or if it lies mostly on a displaced neighbour. Under 1,000 cm⁻¹ HSE06's values, which come from its forces, are now and then rough. ", "definitions": "A local mode here lies outside the perfect crystal's phonon bands (over 1% above their top, or in a gap and 2.5% clear of them), and has at least 30% of its kinetic energy on the light atoms and their neighbours. The defect's other atoms may have modes of their own, which are given apart, and only where they were calculated and lie over 2% above the bands. The point group is that of the atoms within about 3 Å of the defect, to 0.05 Å. Modes that it makes degenerate are given as one, at their mean, since the cell's shape and its k-points can split them, and can lower the point group too. Wavenumbers are harmonic unless they're called anharmonic, and are for each element's commonest isotope. Whether a mode shows in infrared absorption or Raman scattering isn't calculated. A light atom's force constants and own wavenumbers are with every other atom held, along its three principal axes, and aren't lines of a spectrum. Its quartiles are those of the wavenumbers among which its kinetic energy along that axis is shared once all atoms move. Inside the host's bands these are rough, since they rest mostly on the perfect crystal's force constants, and are no sharp lines. A small v is a vacancy.", "notes": ["In r²SCAN an empty level lies only 0.25 eV above a filled one of the same spin, which can soften its modes too much.", "A light atom's bond is 3.1% off that of the search, whose cell had 216 sites, so this cell may be too small for it.", "In a cell of 64 sites with one k-point its structure, its electrons or its highest mode changed, so the methods aren't compared there, and HSE06 wasn't run.", "Its values may then still depend on the cell's size and the k-points."], "structure_in_r²SCAN": {"shape": "One P lies on a 4-fold site of S, with 4 Zn at 2.32 Å.", "point_group": "D2d, but within 0.15 Å of Td", "atoms_Å": {"P#1": "0.000 0.000 0.000", "Zn#2": "1.367 1.370 -1.272", "Zn#3": "1.367 -1.373 1.271", "Zn#4": "-1.375 1.369 1.271", "Zn#5": "-1.375 -1.372 -1.272", "S#6": "2.691 0.012 -2.683", "S#7": "-2.691 -0.010 -2.683", "S#8": "0.010 -2.693 2.684", "S#9": "-0.012 2.691 2.681"}, "largest_force_left_eV/Å": 0.006}, "electrons_in_r²SCAN": {"net_spin_μB": 1, "moments_in_the_atoms'_spheres_μB": {"P#1": 0.24}, "least_gap_within_one_spin_at_the_k_point_eV": 0.25, "energies_of_other_net_spins_above_it_unrelaxed_eV": {"3 μB": 3.46}}, "top_of_the_host's_phonon_bands_in_r²SCAN": "352 cm⁻¹, from the force constants of a perfect cell of 216 sites. Those lack the long-range field of the longest longitudinal optical waves, which may lie higher, or in a gap. Without that field a gap among the optical bands can also close, and a mode in it then isn't listed.", "local_modes": [{"r²SCAN_wavenumber_cm⁻¹": 245, "degeneracy": 2, "split_in_this_cell_into_cm⁻¹": [245, 245], "lies": "in the gap between the host's phonon bands, from 219 to 274 cm⁻¹", "shares_of_its_kinetic_energy": {"P#1": 0.28, "Zn#4": 0.05, "Zn#2": 0.05, "Zn#3": 0.05, "Zn#5": 0.05, "S#7": 0.04, "S#9": 0.04, "S#8": 0.03, "S#6": 0.03}, "by_method_cm⁻¹": {"r²SCAN": 245, "PBEsol": 249, "RPBE": 264}, "methods'_range_as_%_of_their_mean": 7.8}], "light_atoms_in_r²SCAN": [{"atom": "P#1", "neighbours_Å": {"Zn#2": 2.316, "Zn#3": 2.317, "Zn#4": 2.32, "Zn#5": 2.321}, "principal_axes": [{"axis": "-0.03 -0.08 1.00", "force_constant_eV/Å²": 9.75, "own_wavenumber_cm⁻¹": 293, "quartiles_cm⁻¹": [290, 310, 340]}, {"axis": "-0.65 0.76 0.04", "force_constant_eV/Å²": 7.46, "own_wavenumber_cm⁻¹": 256, "quartiles_cm⁻¹": [200, 240, 320]}, {"axis": "0.76 0.65 0.08", "force_constant_eV/Å²": 7.44, "own_wavenumber_cm⁻¹": 256, "quartiles_cm⁻¹": [200, 240, 320]}]}], "bonds_by_method_Å": {"mean from P#1 to Zn#2, Zn#3, Zn#4 and Zn#5": {"r²SCAN": 2.318, "PBEsol": 2.308, "RPBE": 2.309}}, "host_crystal": {"primitive_cell_Å": ["2.6951 -2.6951 0.0000", "-2.6951 0.0000 -2.6951", "2.6951 2.6951 0.0000"], "supercell_matrices": {"64 sites": [[-2, 0, 2], [-2, 0, -2], [-2, -4, -2]]}}, "run_times": ["r²SCAN relaxation, force constants and local modes, in VASP, in the small cell, on a 2×2×2 k-mesh (64 atoms): 5,612 s on 32 vCPUs (AMD EPYC).", "r²SCAN relaxation and displacements, in VASP, in the small cell (64 atoms): 1,249 s on 16 vCPUs (Intel Xeon).", "PBEsol relaxation and displacements, in VASP, in the small cell, on a 2×2×2 k-mesh (64 atoms): 1,200 s on 32 vCPUs (AMD EPYC).", "RPBE relaxation and displacements, in VASP, in the small cell, on a 2×2×2 k-mesh (64 atoms): 1,533 s on 32 vCPUs (AMD EPYC).", "r²SCAN single point at another spin, in VASP, in the small cell, on a 2×2×2 k-mesh (64 atoms): 484 s on 32 vCPUs (AMD EPYC)."]}